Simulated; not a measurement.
{"formula": "Fr2TeCl4", "space_group": "I4/mmm", "property": "effective masses", "method": {"name": "r²SCAN+rVV10 without spin–orbit coupling or phonons, as the bare bands' conductivity masses, averaged over each edge's carriers at 300 K", "program": "The DFT code and BoltzTraP2 26.3.1"}, "notes": ["A carrier's mass is the harmonic mean over directions.", "The distance to the next band is the least at one k-point, among the states within 0.1 eV of the edge.", "Values are capped at 50 mₑ. A heavier mass is only rough, and the interpolation's noise can make it far too light.", "Coordinates of k are in the reciprocal axes of the conventional cell.", "The remaining notes are on the crystal's structure and ground state.", "Nearly all the compounds of Fr from which the hull is built are copies of like elements' compounds, so a missing competing phase is likelier than usual.", "The gap of a halide in r²SCAN+rVV10 is typically 25 to 35% too narrow, by our tests."], "caution": "Some of these results are doubtful; see the notes after them.", "structure": {"cell": {"a": 7.61, "c": 9.507}, "sites": [["Fr", "4d", 0, 0.5, 0.25], ["Te", "2a", 0, 0, 0], ["Cl", "8h", 0.243, 0.243, 0]], "relaxed_in": "r²SCAN+rVV10", "starting_structure": "a guess, made by putting other elements into another crystal's structure, with its cell estimated from like compounds, by learned potentials and a fit to DFT's volumes"}, "values": {"electron_mass_mₑ": 1.1, "electron_masses_by_direction_mₑ": {"in the ab plane": 0.72, "along c": "over 50"}, "electron_density_of_states_mass_mₑ": 4.4, "effective_density_of_conduction_states_at_300_K_per_cm3": 2.4e+20, "conduction_bottom_at": "near k = (0.51, 0, 0)", "distance_to_the_next_conduction_band_eV": 0.44, "hole_mass_mₑ": 10, "hole_masses_by_direction_mₑ": {"in the ab plane": 13, "along c": 7.5}, "hole_density_of_states_mass_mₑ": 10, "effective_density_of_valence_states_at_300_K_per_cm3": 8e+20, "valence_top_at": "zone-boundary point k = (0, 0, 1)", "distance_to_the_next_valence_band_eV": 1.19}, "ground_state": {"method": "r²SCAN+rVV10", "program": "dft", "energy_above_hull_meV_per_atom": 67, "magnetic_order": "none"}, "notes_on_the_results": {"notes": ["Electrons, whose edge lies at a point near k = (0.51, 0, 0): 0.72 mₑ in the ab plane and 54 along c, with a harmonic mean of 1.07. Their density-of-states mass, with all bands and valleys, is 4.44 mₑ. At the edge's own wavevector, the next band lies 0.69 eV higher. Among the states within 0.1 eV of the edge, that vertical distance falls to about 0.44 eV."], "on_the_method": {"known_error": "We have no test on bands as narrow as its holes', whose masses depend strongly on the functional, and whose real carriers often hop as small polarons, while in our tests the electrons' masses of 12 semiconductors were 8% off HSE06's."}}, "run_times": {"this_property": ["r²SCAN+rVV10 single point with band energies (7 atoms, 45 k-points, bands at 27 k-points): 32 s on 4 vCPUs (Intel Xeon).", "r²SCAN+rVV10 single point with band energies, 4 runs (7 atoms, 45 k-points): from 18 s (bands at 163 k-points) to 41 s (bands at 320 k-points) on 16 vCPUs (Intel Xeon), summing to 1.8 min.", "BoltzTraP2, band interpolation and Boltzmann transport (7 atoms, 3 bands, 404 irreducible k-points): 3 s on 4 vCPUs (Intel Xeon).", "Together these used 31 vCPU-minutes."]}}